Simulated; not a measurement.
{"material": "amorphous Al₄₈Si₄₀La₁₂ oxide", "family": "silicate, aluminate and oxynitride glasses", "design": {"Al": 48, "Mg": 0, "Sr": 0, "La": 12, "Y": 0, "Sc": 0, "Ta": 0, "Ti": 0, "nitrogen": 0}, "nominal_atomic_percent": {"Al": 17.78, "Si": 14.81, "La": 4.44, "O": 62.96}, "method": "One small cell of this glass, which a learned potential quenched from the melt. r²SCAN in the DFT code relaxed the atoms without spin, in a cell whose volume the potential had set, and HSE06 was run on the result. A gap lies between a cell's highest filled and lowest empty levels at Γ, so tail and defect states count. The formation energy is from the elements' crystals and O₂ and N₂ molecules, with no correction. The quench is many orders of magnitude faster than any real melt's, and the glass has no hydrogen or pores, so a deposited film may be denser or lighter. This composition may crystallise or unmix when it is really melted.", "check_against_measurements": "None of these values has been checked against measurements.", "atoms_in_the_cell": {"Al": 14, "La": 4, "O": 51, "Si": 12}, "shows_crystalline_order": false, "formation_energy_ev_per_atom": -3.13, "r2scan_gap_ev": 4.218, "hse06_gap_ev": 5.639, "relaxation": {"converged": true, "steps": 6, "energy_change_ev": -0.09, "largest_force_left_ev_per_angstrom": 0.054}, "structure_from_the_learned_potential": {"cubic_cell_side_angstrom": 10.344, "positions_angstrom": {"Al": [[2.811, 9.702, 1.042], [7.616, 1.906, 4.192], [7.433, 5.197, 5.746], [5.2, 1.996, 9.771], [6.167, 5.287, 10.255], [10.016, 3.738, 4.934], [10.041, 6.207, 6.951], [10.242, 1.652, 9.613], [5.62, 4.252, 7.797], [5.995, 9.396, 8.732], [4.698, 2.693, 5.296], [10.326, 8.122, 1.364], [4.492, 3.208, 1.917], [9.899, 8.973, 8.591]], "La": [[2.746, 6.393, 1.897], [2.226, 4.25, 7.836], [4.948, 0.468, 3.223], [7.807, 1.621, 7.4]], "O": [[1.25, 1.962, 8.501], [4.597, 8.363, 8.542], [3.629, 2.292, 9.038], [5.83, 3.597, 9.44], [1.213, 3.187, 5.728], [1.062, 0.444, 5.596], [5.474, 6.735, 0.792], [1.003, 9.045, 7.658], [2.954, 6.141, 9.209], [3.766, 6.55, 6.741], [5.977, 0.824, 8.761], [9.228, 5.16, 5.758], [6.597, 8.454, 2.631], [4.374, 8.984, 1.552], [7.516, 2.959, 2.835], [4.348, 3.699, 6.698], [8.123, 5.458, 2.162], [2.919, 6.47, 4.115], [9.178, 7.762, 7.237], [6.589, 9.019, 10.334], [5.419, 5.826, 8.591], [2.604, 10.322, 9.83], [7.063, 3.949, 6.92], [9.281, 8.874, 2.521], [0.627, 1.725, 0.861], [6.614, 4.991, 4.24], [5.095, 1.739, 1.151], [1.726, 8.465, 1.522], [5.75, 4.473, 1.617], [2.723, 3.37, 1.667], [6.192, 1.691, 5.301], [10.033, 4.434, 0.613], [3.018, 0.32, 7.302], [10.189, 5.177, 8.382], [9.063, 2.923, 9.144], [2.785, 0.743, 2.122], [2.554, 8.601, 5.586], [7.092, 9.292, 7.309], [7.494, 0.339, 3.41], [8.912, 2.382, 5.251], [10.221, 4.305, 3.32], [6.96, 6.75, 6.333], [9.907, 8.15, 10.063], [4.755, 2.997, 3.583], [3.328, 1.574, 5.001], [7.842, 5.316, 9.744], [1.312, 6.238, 6.295], [1.136, 2.021, 3.471], [0.295, 6.476, 1.99], [9.373, 0.32, 8.819], [8.103, 8.636, 4.901]], "Si": [[6.979, 4.462, 2.78], [1.894, 9.735, 6.547], [2.63, 6.964, 5.62], [5.832, 8.251, 1.163], [7.949, 9.116, 3.34], [1.721, 1.795, 4.969], [9.725, 5.135, 2.06], [2.628, 1.075, 8.686], [1.754, 2.035, 1.961], [7.755, 8.12, 6.407], [4.137, 6.851, 8.328], [9.205, 4.522, 9.546]]}}, "structure_relaxed_by_dft": {"cubic_cell_side_angstrom": 10.344, "positions_angstrom": {"Al": [[2.79, 9.71, 1.05], [7.637, 1.915, 4.158], [7.452, 5.183, 5.727], [5.21, 1.992, 9.75], [6.171, 5.296, 10.258], [10.035, 3.743, 4.91], [10.038, 6.213, 6.936], [10.219, 1.647, 9.636], [5.657, 4.28, 7.793], [5.982, 9.4, 8.717], [4.722, 2.707, 5.294], [10.302, 8.105, 1.345], [4.492, 3.182, 1.905], [9.9, 8.969, 8.591]], "La": [[2.753, 6.451, 1.915], [2.23, 4.252, 7.876], [4.968, 0.443, 3.232], [7.838, 1.622, 7.376]], "O": [[1.232, 1.977, 8.53], [4.573, 8.368, 8.556], [3.616, 2.308, 9.056], [5.827, 3.602, 9.432], [1.21, 3.193, 5.737], [1.068, 0.452, 5.621], [5.44, 6.735, 0.786], [1.015, 9.045, 7.672], [2.98, 6.114, 9.241], [3.766, 6.54, 6.767], [5.971, 0.832, 8.711], [9.244, 5.176, 5.72], [6.559, 8.481, 2.62], [4.33, 8.95, 1.552], [7.553, 2.937, 2.776], [4.383, 3.717, 6.704], [8.13, 5.451, 2.161], [2.936, 6.493, 4.147], [9.172, 7.766, 7.223], [6.558, 9.033, 10.331], [5.445, 5.852, 8.586], [2.563, 10.33, 9.845], [7.104, 3.957, 6.932], [9.238, 8.855, 2.49], [0.623, 1.726, 0.881], [6.624, 4.912, 4.237], [5.105, 1.731, 1.127], [1.699, 8.468, 1.518], [5.744, 4.459, 1.614], [2.729, 3.367, 1.665], [6.217, 1.708, 5.289], [10.039, 4.46, 0.587], [3.012, 0.342, 7.337], [10.184, 5.162, 8.36], [9.045, 2.918, 9.156], [2.789, 0.741, 2.14], [2.597, 8.626, 5.625], [7.084, 9.273, 7.303], [7.48, 0.326, 3.432], [8.911, 2.406, 5.237], [10.234, 4.287, 3.288], [6.957, 6.73, 6.32], [9.875, 8.122, 10.048], [4.769, 2.912, 3.553], [3.333, 1.599, 5.056], [7.842, 5.322, 9.735], [1.32, 6.273, 6.319], [1.15, 2.025, 3.491], [0.295, 6.477, 1.995], [9.368, 0.314, 8.813], [8.068, 8.618, 4.887]], "Si": [[6.993, 4.433, 2.755], [1.903, 9.753, 6.577], [2.644, 6.987, 5.651], [5.802, 8.259, 1.152], [7.932, 9.11, 3.329], [1.73, 1.8, 4.99], [9.733, 5.134, 2.044], [2.606, 1.092, 8.714], [1.759, 2.034, 1.976], [7.745, 8.101, 6.399], [4.14, 6.848, 8.351], [9.197, 4.522, 9.532]]}}, "run_times": ["a learned potential's quench at 7 K/ps in LAMMPS, 4 melts to a run, 4 runs (397 to 402 atoms): 2,901 to 3,005 s each on 4 vCPUs (Intel Xeon).", "a learned potential's quench of 6 small cells in LAMMPS (81 atoms): 222 s on 4 vCPUs (AMD EPYC).", "r²SCAN relaxation, 6 runs (81 atoms): 28 to 58 s each on 16 vCPUs (Intel Xeon).", "r²SCAN single point, 6 runs (81 atoms): 9 to 14 s each on 16 vCPUs (Intel Xeon).", "HSE06 single point, 6 runs (81 atoms): 19 to 37 s each on 16 vCPUs (Intel Xeon)."]}